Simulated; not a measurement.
{"material": "amorphous Al₅₁Si₄₉ oxynitride with 28% N", "family": "silicate, aluminate and oxynitride glasses", "design": {"Al": 51, "Mg": 0, "Sr": 0, "La": 0, "Y": 0, "Sc": 0, "Ta": 0, "Ti": 0, "nitrogen": 28}, "nominal_atomic_percent": {"Al": 20.15, "Si": 19.36, "O": 43.55, "N": 16.94}, "method": "One small cell of this glass, which a learned potential quenched from the melt. r²SCAN in the DFT code relaxed the atoms without spin, in a cell whose volume the potential had set, and HSE06 was run on the result. A gap lies between a cell's highest filled and lowest empty levels at Γ, so tail and defect states count. The formation energy is from the elements' crystals and O₂ and N₂ molecules, with no correction. The quench is many orders of magnitude faster than any real melt's, and the glass has no hydrogen or pores, so a deposited film may be denser or lighter. This composition may crystallise, unmix or lose nitrogen when it is really melted.", "check_against_measurements": "None of these values has been checked against measurements.", "atoms_in_the_cell": {"Al": 17, "N": 13, "O": 36, "Si": 15}, "shows_crystalline_order": false, "formation_energy_ev_per_atom": -2.402, "r2scan_gap_ev": 3.147, "hse06_gap_ev": 4.037, "relaxation": {"converged": true, "steps": 6, "energy_change_ev": -0.116, "largest_force_left_ev_per_angstrom": 0.055}, "structure_from_the_learned_potential": {"cubic_cell_side_angstrom": 9.911, "positions_angstrom": {"Al": [[3.41, 3.306, 2.816], [3.654, 3.47, 9.488], [7.506, 3.153, 6.398], [3.691, 7.849, 6.804], [7.692, 4.747, 3.538], [0.995, 1.624, 4.077], [6.68, 4.712, 8.65], [1.567, 8.349, 4.374], [2.982, 6.198, 2.102], [5.911, 0.286, 6.457], [8.866, 6.787, 0.203], [6.151, 7.802, 4.396], [5.509, 5.471, 5.617], [2.407, 0.359, 6.145], [0.813, 2.506, 7.489], [7.196, 9.72, 1.856], [7.769, 1.34, 8.933]], "N": [[9.346, 3.622, 6.684], [7.248, 3.047, 9.08], [4.968, 4.937, 9.687], [6.688, 1.075, 3.087], [1.862, 3.891, 8.721], [3.96, 7.338, 0.972], [4.163, 9.646, 7.224], [1.826, 6.94, 3.229], [3.211, 6.534, 8.141], [9.428, 5.167, 4.157], [9.653, 7.943, 4.349], [7.746, 1.139, 5.859], [6.983, 4.036, 1.856]], "O": [[4.186, 9.839, 2.438], [6.823, 9.901, 8.162], [1.866, 2.846, 3.262], [5.821, 9.379, 0.561], [9.385, 8.933, 6.836], [9.256, 1.575, 3.516], [4.827, 7.101, 5.657], [4.31, 4.96, 2.593], [1.93, 0.987, 7.933], [2.211, 8.413, 6.028], [8.061, 8.414, 0.049], [1.308, 5.514, 6.479], [4.266, 4.297, 5.351], [6.697, 8.314, 2.806], [5.209, 9.613, 4.833], [6.489, 4.65, 6.878], [7.711, 5.837, 9.366], [8.829, 6.381, 6.496], [2.125, 4.841, 1.233], [7.198, 8.287, 5.731], [3.282, 9.768, 9.9], [5.571, 2.112, 6.296], [9.308, 1.298, 8.082], [4.432, 2.17, 3.894], [7.987, 1.307, 0.808], [1.99, 0.155, 4.221], [5.617, 7.482, 8.69], [4.282, 2.989, 1.266], [9.552, 3.63, 0.709], [9.369, 6.511, 1.829], [6.545, 5.923, 4.239], [2.875, 2.117, 5.934], [4.203, 2.059, 8.717], [0.579, 5.961, 9.268], [0.605, 1.262, 5.909], [7.377, 3.283, 4.551]], "Si": [[5.136, 0.666, 3.531], [7.953, 3.094, 0.742], [8.76, 7.835, 5.772], [9.687, 5.087, 5.898], [5.355, 4.323, 1.414], [6.627, 8.636, 9.208], [4.224, 9.018, 1.052], [0.917, 4.495, 0.206], [0.121, 6.574, 3.331], [7.805, 1.691, 4.178], [1.804, 5.588, 8.01], [4.377, 6.584, 9.396], [3.457, 0.659, 8.484], [4.287, 2.718, 5.526], [9.167, 0.587, 6.587]]}}, "structure_relaxed_by_dft": {"cubic_cell_side_angstrom": 9.911, "positions_angstrom": {"Al": [[3.417, 3.3, 2.822], [3.656, 3.472, 9.476], [7.503, 3.134, 6.381], [3.683, 7.863, 6.778], [7.727, 4.759, 3.547], [0.998, 1.636, 4.047], [6.699, 4.716, 8.633], [1.534, 8.365, 4.377], [2.972, 6.213, 2.119], [5.949, 0.247, 6.421], [8.859, 6.777, 0.235], [6.156, 7.795, 4.398], [5.503, 5.45, 5.595], [2.389, 0.368, 6.119], [0.799, 2.508, 7.476], [7.217, 9.677, 1.873], [7.784, 1.333, 8.956]], "N": [[9.328, 3.637, 6.707], [7.249, 3.044, 9.085], [4.971, 4.936, 9.684], [6.681, 1.068, 3.06], [1.864, 3.891, 8.73], [3.953, 7.338, 0.978], [4.196, 9.643, 7.219], [1.83, 6.944, 3.259], [3.215, 6.537, 8.136], [9.449, 5.162, 4.171], [9.623, 7.947, 4.345], [7.754, 1.133, 5.843], [7.006, 4.05, 1.856]], "O": [[4.161, 9.831, 2.438], [6.857, 9.881, 8.194], [1.858, 2.874, 3.241], [5.811, 9.399, 0.577], [9.37, 8.93, 6.84], [9.255, 1.583, 3.512], [4.813, 7.079, 5.634], [4.325, 4.964, 2.583], [1.94, 0.97, 7.915], [2.2, 8.437, 6.029], [8.035, 8.414, 0.135], [1.294, 5.529, 6.497], [4.265, 4.27, 5.321], [6.709, 8.292, 2.812], [5.21, 9.603, 4.805], [6.477, 4.636, 6.874], [7.709, 5.849, 9.367], [8.804, 6.38, 6.485], [2.119, 4.869, 1.235], [7.17, 8.313, 5.751], [3.288, 9.775, 9.881], [5.582, 2.104, 6.301], [9.307, 1.3, 8.079], [4.423, 2.15, 3.893], [8.043, 1.319, 0.821], [1.975, 0.172, 4.218], [5.626, 7.482, 8.726], [4.291, 2.983, 1.257], [9.553, 3.652, 0.708], [9.372, 6.495, 1.845], [6.563, 5.925, 4.249], [2.881, 2.116, 5.937], [4.193, 2.071, 8.69], [0.576, 5.962, 9.265], [0.587, 1.284, 5.904], [7.383, 3.281, 4.541]], "Si": [[5.127, 0.66, 3.514], [7.957, 3.096, 0.738], [8.737, 7.838, 5.777], [9.676, 5.089, 5.908], [5.368, 4.313, 1.413], [6.622, 8.637, 9.248], [4.211, 9.024, 1.047], [0.92, 4.512, 0.211], [0.134, 6.572, 3.352], [7.795, 1.69, 4.156], [1.804, 5.585, 8.014], [4.372, 6.583, 9.404], [3.467, 0.66, 8.459], [4.295, 2.697, 5.529], [9.169, 0.583, 6.591]]}}, "run_times": ["a learned potential's quench at 7 K/ps in LAMMPS, 4 melts to a run, 4 runs (400 to 402 atoms): 5,157 to 5,577 s each on 4 vCPUs (AMD EPYC).", "a learned potential's quench of 6 small cells in LAMMPS (81 atoms): 384 s on 4 vCPUs (AMD EPYC).", "r²SCAN relaxation, 6 runs (81 atoms): 18 to 48 s each on 16 vCPUs (AMD EPYC).", "r²SCAN single point, 6 runs (81 atoms): 6 to 10 s each on 16 vCPUs (AMD EPYC).", "HSE06 single point, 6 runs (81 atoms): 12 to 24 s each on 16 vCPUs (AMD EPYC, Intel Xeon)."]}